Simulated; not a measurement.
{"series": "Core-level shifts of the host's atoms around a guest on a site of Ga next to Si on a site of Ga in crystalline InGaZnO₄, with Ga and Zn ordered in rows", "what_changes": "the guest and the charge, and with them at times the shape or the kind of site", "about": "These values are gathered from the members' own records, and the series may have further members that aren't given here. A pair of members is compared in the methods that have both. The methods disagree on it if two put it in opposite orders, each by more than any stated margin, and it's otherwise too close to tell if one is within that margin. Signs are counted likewise. A percentage is null where the mean size is within the margin. Agreement between methods doesn't show that they're right.", "quantities": [{"quantity": "the O 1s shift of any O that is bonded to H, or else of the defect's own O, or else of the one whose bonds it changes most, or if our count of bonds finds none, of the one within 5.5 Å that has the largest initial-state shift, against its own site in the perfect crystal (or, if it's on none, the mean of the sites), in eV", "methods_and_checks": ["Each is a ΔSCF shift in VASP, with a whole core hole, on r²SCAN's structure in a cell of 168 sites, and is positive for a higher binding energy. A small v is a vacancy. This method missed its lab check: r²SCAN's shifts of hosts' atoms were a mean 56% off those measured for the same bonds at surfaces, at interfaces and in films, mostly too large at charged defects and too small at neutral ones, and its shifts of guests were 89% off. That of Si–H in silicon had the wrong sign, and no metal's line was checked."], "members": [{"member": "Al_Ga–Si_Ga(+1)", "note": "The O is on or near a site of its own, 1.6 Å from the nearest part of the defect, and has 1 Si at 1.63 Å and 2 Zn at 2.02 to 2.03 Å.", "r²SCAN": 0.91, "HSE06": 0.91, "PBEsol": 0.82}, {"member": "Si_Ga–Si_Ga(+2)", "note": "The O is on or near a site of its own, 1.6 Å from the nearest part of the defect, and has 1 Si at 1.63 Å and 2 Zn at 2.00 Å.", "r²SCAN": 1.19, "HSE06": 1.2, "PBEsol": 1.09}], "agreement": {"margin": 0.1, "all methods": {"on_each_member's_sign": {"agree": 2, "disagree": 0}, "on_each_pair's_order": {"agree": 1, "disagree": 0}}, "HSE06 against r²SCAN": {"on_each_member's_sign": {"agree": 2, "disagree": 0}, "on_each_pair's_order": {"agree": 1, "disagree": 0}, "mean_difference": 0.005, "mean_absolute_difference_as_percent_of_the_mean_size": 0.5, "mean_absolute_difference_in_changes_between_members_as_percent_of_their_mean_size": 3.6}, "PBEsol against r²SCAN": {"on_each_member's_sign": {"agree": 2, "disagree": 0}, "on_each_pair's_order": {"agree": 1, "disagree": 0}, "mean_difference": -0.095, "mean_absolute_difference_as_percent_of_the_mean_size": 9.0, "mean_absolute_difference_in_changes_between_members_as_percent_of_their_mean_size": 3.6}}}]}